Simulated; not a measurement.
{"series": "Local modes of C_i in β-Si₃N₄, by charge", "what_changes": "the charge", "about": "These values are gathered from the members' own records, and the series may have further members that aren't given here. A pair of members is compared in the methods that have both. The methods disagree on it if two put it in opposite orders, each by more than any stated margin, and it's otherwise too close to tell if one is within that margin. Signs are counted likewise. A percentage is null where the mean size is within the margin. Agreement between methods doesn't show that they're right.", "quantities": [{"quantity": "the harmonic wavenumber of the highest local vibrational mode of the defect's light atoms and their neighbours, in cm⁻¹", "methods_and_checks": ["Plane-wave PAW DFT in VASP, by finite displacements, in cells of 64 to 224 sites. Each method relaxes the defect itself, on one fixed lattice. A mode counts as local only outside the host's phonon bands, so a defect with none may still vibrate faster than one whose mode lies in a gap between them. Another method's value is for the mode that is highest in r²SCAN, though it may not be that method's own highest. It's r²SCAN's value times their ratio, which may be from a smaller cell or fewer k-points. A small v is a vacancy. For modes of heavier atoms, r²SCAN passed a check against 45 measured lines in semiconductors, with none in an oxide. It found no mode for one. Its harmonic values of the rest were 2.0% off on average and 9% at worst, and its changes between defects in one host were 8% off, with the right sign in 269 of the 270 that were over 3%. HSE06 was about 2% off, and PBEsol and RPBE 3 to 4% too low."], "members": [{"member": "-2", "note": "In r²SCAN no such mode was found."}, {"member": "-1", "note": "In r²SCAN no such mode was found."}, {"member": "0", "note": "In r²SCAN no such mode was found."}, {"member": "+1", "note": "In r²SCAN it lies 23% above the host's phonon bands. The light atom with the largest share is C (60%), which is nearest to N at 1.36 Å and N at 1.53 Å.", "r²SCAN": 1375.0, "HSE06": 1398.0, "PBEsol": 1349.0, "RPBE": 1343.0}, {"member": "+2", "note": "In r²SCAN it lies 12% above the host's phonon bands. The light atom with the largest share is C (56%), which is nearest to N at 1.39 Å and N at 1.39 Å. Its form may be metastable in r²SCAN.", "r²SCAN": 1260.0, "HSE06": 1320.0, "PBEsol": 1255.0, "RPBE": 1234.0}, {"member": "+3", "note": "In r²SCAN it lies 10% above the host's phonon bands. The light atom with the largest share is C (64%), which is nearest to N at 1.42 Å and N at 1.44 Å.", "r²SCAN": 1230.0, "HSE06": 1278.0, "PBEsol": 1229.0, "RPBE": 1210.0}, {"member": "+4", "note": "In r²SCAN it lies 29% above the host's phonon bands. The light atom with the largest share is C (66%), which is nearest to N at 1.33 Å and N at 1.38 Å.", "r²SCAN": 1443.0, "HSE06": 1496.0, "PBEsol": 1431.0, "RPBE": 1410.0}], "agreement": {"margin": 10.0, "all methods": {"on_each_member's_sign": {"agree": 4, "disagree": 0}, "on_each_pair's_order": {"agree": 6, "disagree": 0}}, "HSE06 against r²SCAN": {"on_each_member's_sign": {"agree": 4, "disagree": 0}, "on_each_pair's_order": {"agree": 6, "disagree": 0}, "mean_difference": 46.0, "mean_absolute_difference_as_percent_of_the_mean_size": 3.5, "mean_absolute_difference_in_changes_between_members_as_percent_of_their_mean_size": 15.4}, "PBEsol against r²SCAN": {"on_each_member's_sign": {"agree": 4, "disagree": 0}, "on_each_pair's_order": {"agree": 6, "disagree": 0}, "mean_difference": -11.0, "mean_absolute_difference_as_percent_of_the_mean_size": 0.8, "mean_absolute_difference_in_changes_between_members_as_percent_of_their_mean_size": 10.9}, "RPBE against r²SCAN": {"on_each_member's_sign": {"agree": 4, "disagree": 0}, "on_each_pair's_order": {"agree": 6, "disagree": 0}, "mean_difference": -27.8, "mean_absolute_difference_as_percent_of_the_mean_size": 2.1, "mean_absolute_difference_in_changes_between_members_as_percent_of_their_mean_size": 6.0}}}]}